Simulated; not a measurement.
{"formula": "Ba3ZnPtO6", "space_group": "R-3c", "property": "effective masses", "method": {"name": "r²SCAN without spin–orbit coupling or phonons, as the bare bands' conductivity masses, averaged over each edge's carriers at 300 K", "program": "The DFT code and BoltzTraP2 26.3.1"}, "notes": ["A carrier's mass is the harmonic mean over directions.", "The distance to the next band is the least at one k-point, among the states within 0.1 eV of the edge.", "Spin–orbit coupling on its heavy atoms can change the masses markedly.", "Coordinates of k are in the reciprocal axes of the conventional cell.", "The remaining notes are on the crystal's structure and ground state.", "In our tests on compounds of Rh, Ir, Pd, Pt or Au with oxygen or a halogen, the gap in r²SCAN was typically 30 to 50% narrower than HSE06's, which may itself be too wide.", "With spin–orbit coupling a gap in r²SCAN is usually too narrow, so it needn't be nearer the real one than the gap without."], "caution": "Some of these results are doubtful; see the notes after them.", "structure": {"cell": {"a": 10.118, "c": 11.49}, "sites": [["Ba", "18e", 0.3621, 0, 0.25], ["Zn", "6a", 0, 0, 0.25], ["Pt", "6b", 0, 0, 0], ["O", "36f", 0.0161, 0.1619, 0.3856]], "relaxed_in": "r²SCAN", "starting_structure": "a guess, made by putting other elements into another crystal's structure, and relaxing or resizing it with learned potentials"}, "values": {"electron_mass_mₑ": 7.2, "electron_masses_by_direction_mₑ": {"in the ab plane": 7.5, "along c": 6.9}, "electron_density_of_states_mass_mₑ": 14, "effective_density_of_conduction_states_at_300_K_per_cm3": 1.4e+21, "conduction_bottom_at": "Γ", "distance_to_the_next_conduction_band_eV": 0.0, "hole_mass_mₑ": 2.7, "hole_masses_by_direction_mₑ": {"in the ab plane": 6.0, "along c": 1.3}, "hole_density_of_states_mass_mₑ": 6.8, "effective_density_of_valence_states_at_300_K_per_cm3": 4.4e+20, "valence_top_at": "zone-boundary point k = (0.5, 0.5, 0)", "distance_to_the_next_valence_band_eV": 0.0}, "ground_state": {"method": "r²SCAN", "program": "dft", "energy_above_hull_meV_per_atom": 0, "magnetic_order": "none"}, "notes_on_the_results": {"notes": ["Two bands meet at the conduction bottom."], "on_the_method": {"known_error": "We have no test on bands as narrow as its electrons', whose masses depend strongly on the functional, and whose real carriers often hop as small polarons."}}, "run_times": {"this_property": ["r²SCAN single point with band energies, 5 runs (22 atoms, 32 k-points): from 8 s (bands at 28 k-points) to 35 s (bands at 320 k-points) on 16 vCPUs (AMD EPYC), summing to 1.9 min.", "r²SCAN single point with band energies, 2 runs (22 atoms, 32 k-points): 10 s (bands at 1 k-point) and 16 s (bands at 14 k-points) on 4 vCPUs (AMD EPYC).", "BoltzTraP2, band interpolation and Boltzmann transport (22 atoms, 10 bands, 432 irreducible k-points): 13 s on 4 vCPUs (Intel Xeon).", "Together these used 33 vCPU-minutes."]}}